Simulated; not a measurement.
{"film": "amorphous In–Si–Zn oxide (In:Si:Zn = 3:1:2)", "defect": "an oxygen vacancy", "series": "Oxygen vacancies in amorphous In–Si–Zn oxide (In:Si:Zn = 3:1:2), from site to site", "method": "Plane-wave PAW DFT in our DFT code, at the one k-point (¼, ¼, ¼) and at the film's own fixed lattice. r²SCAN found the structures, with the middle of a smooth cutoff at 330 eV in the searches and then at 540 eV. HSE06, DD-PBE0 and HISS are single points at those structures, at 510 eV. DD-PBE0 has 1/ε∞ = 0.282 of exact exchange, by the film's calculated ε∞, and HISS is a double range-separated hybrid. An even number of electrons was relaxed without spin, and then tested for a lower magnetic state in r²SCAN, but in the hybrids only at saddles with a narrow gap. \"HSE06, relaxed\" is no single point, but has each structure converged again in HSE06. At each charge DFT relaxed starting structures about the site, and for a full shell that stayed there a learned potential proposed more. The lowest form at the site was taken, which needn't be the lowest in the cell. Where hops were searched, it then settled, step by step, into any lower minimum that it reaches with its electrons kept, either over less than 0.2 eV or, if that minimum is no hop away, by a way no higher than its lowest hop. Values are for the settled form unless they say otherwise. A vacancy lies at that O site of the perfect film which is left over when all O are matched to those by the least movement, so it can move while trapped electrons stay on some of the same metals. An ionised one often settles at another site, and its main level then includes that move. Annealing, which wasn't done, would let an ionised one find lower sites and the glass close up further about it, and so raise its levels. Where no other start held two electrons, some moved metals or an O by 1 to 3 Å to make room for them, and how fast such a form arises is unknown. A hop moves an O or H by over 1.5 Å to another site, or changes what an H is bonded to. It keeps any trapped electrons at every minimum and saddle on its way, and in r²SCAN has a barrier back of at least 0.15 eV. Its barrier is r²SCAN's highest saddle over the start, with no zero-point energy or correction for images. Where it has several, those within 0.1 eV of that one were tested too, and some lower ones, as where its prefactor is large. Its rate adds the waiting time over any of them that lengthens the wait by a quarter or more in some method. An untested one may still be the slowest. A rate is along that one way, and counts no time in any minimum but the start. A hop's end may fall further. A single hop may be undone, so these aren't the activation energies of diffusion. Climbing-image nudged elastic bands (NEBs) ran towards the likeliest neighbouring minima. A saddle was sought at each hump, and any that converged was relaxed down both sides, until saddles, or NEBs with no hump, joined the two ends, or a few rounds had run. The lowest hops found are given, with each sort of end in turn. Rates are from harmonic transition-state theory with quantum modes and no thermal expansion, times Skodje and Truhlar's tunnelling factor for a parabolic barrier. A prefactor is one saddle's rate divided by exp(−barrier/kT), so it includes the zero-point energy, which the barrier leaves out. Every method's rate has r²SCAN's prefactor, in which any other mode within 15 cm⁻¹ of zero counts as 15. The modes are the whole cell's, at the lower cutoff. Structures and charges are r²SCAN's. A metal counts as bonded to O and to H within 2.65 and 2.45 Å for In, 2.15 and 1.95 Å for Si and 2.5 and 2.25 Å for Zn. A bond to O is broken or made if it passes that by 0.15 Å on both sides. Coordinates are in Å from the O, the vacant site, the H or the middle of two H.", "film's_making": "The film is modelled by 6 cubic and periodic cells of 145 atoms, with no surface and no hydrogen of their own. They're fully oxidised (In at +3, Si at +4, Zn at +2), so no cation dopes them, and they have no carriers. A learned potential cooled each from a melt, at 30 K/ps from 1,900 to 700 K, at no pressure. Its cations began mixed at random, and cells so small can't show whether they would separate. r²SCAN relaxed the cells to zero pressure, though a cube keeps a shear stress, mostly of 1 to 2 GPa, and aged them: it put a vacancy (neutral, and +2) or a proton at each O, or a hydride beside each metal atom, relaxed, undid that and relaxed again, and kept forms that were over 0.04 eV lower with no O–O or metal–metal bond. A wider search can still find lower ones. A sputtered or ALD film isn't made so, and its structure may differ.", "known_errors": "A random sample of defects was repeated, across some tens of amorphous oxides of In or Sn with various other cations. At the same structures, 55 r²SCAN barriers differed in VASP by 0.04 eV (root mean square; 5% of their mean). Against the RPA at the same structures, 227 barriers differed by 14% of their mean in r²SCAN, 8% in HSE06, 7% in DD-PBE0 and 18% in HISS (root mean squares). On average r²SCAN's were 7% lower, and HISS's 7% higher. The following tests are of the same methods in amorphous In–Ga–Zn oxides, and not in this film. At 34 sites r²SCAN's search was repeated with twice the effort and another seed. Of their 50 lowest barriers, 37 stayed within 0.05 eV. The rest moved by a median of 24%, and three several-fold, mostly as the defect began in another form. At the full cutoff and with opposite finite differences, 12 hops' r²SCAN prefactors moved by 0.08 of a decade (root mean square; 20%), but the harmonic approximation itself wasn't tested. Converged again in cells eight times as large, in r²SCAN at the lower cutoff, 61 barriers moved by 0.10 eV (root mean square; 12% of their mean), and most where the defect rearranges the film widely. Nine more had saddles whose filled level lay over r²SCAN's conduction edge or within 0.3 eV of it, and at least four of those ionised. Even with their electrons kept at the defect, the nine fell by 25% on average (17% in HSE06 at those structures), and two by over 75%. ", "lab_check": "Nothing that this method gives for defects in this film has been checked against measurements. Against six measured amorphous oxides with Sn or Mg, HSE06's gaps were on average 31% too narrow, and HISS's and DD-PBE0's 12 and 15% off (root mean squares). What follows is of the same method in oxides of In, Ga and Zn alone. We found no measured barrier or rate that is known to be this defect's, so these values are unchecked. Models of films' anneals and transistors' drift that were built on like calculations have missed their tests against measurements.", "cell": {"atoms": "In30 Si10 Zn20 O85", "side_Å": 12.33, "film's_density_g/cm³": 5.81}, "site": "cell 2, site 118 (In2Si), an O that was chosen at random, apart from its cell's others", "charges": [{"charge": "+2", "start": {"vacant_O_site_in_the_perfect_film,_which_isn't_the_chosen_one": {"its_metals_(and_how_many_O_each_has)": "Zn at 1.90 Å (4 O), In at 2.06 Å (6 O), Zn at 2.11 Å (5 O), In at 2.16 Å (5 O)", "Bader_charge_e": -1.27, "electron's_potential_energy_over_the_mean_at_O_eV": 0.33}}, "search": "18 relaxations at neighbouring places, 52 NEBs and 51 saddles", "hops": [{"hop": "the vacancy moves", "saddles_on_the_way": 3, "film's_change": {"furthest_move": "Zn by 2.77 Å", "move_over_0.5_Å": "2 Zn and 10 O", "bonds_broken": "4 In–O and 5 Zn–O", "bonds_made": "4 In–O and 5 Zn–O"}, "saddle": {"its_unstable_mode_moves_most": "O", "moving_O's_metals": "Zn at 2.07 Å (4 O), In at 2.17 Å (5 O), In at 2.23 Å (6 O)", "atoms_within_3.5_Å_of_the_moving_O_xyz": "O 0.00 0.00 0.00; Zn -0.80 -1.91 0.07; In 1.03 1.79 0.64; In -1.98 0.90 -0.47; Zn 0.58 -0.07 -2.67; O -0.95 1.10 -2.35; O 1.33 -1.47 1.95; In 2.22 -1.74 -0.09; In -0.55 -0.30 2.81; O -2.56 -1.22 -0.59; O -0.59 2.92 0.03; O 0.68 1.34 2.63; O -1.77 -1.71 1.87; O 0.56 -3.15 -0.49; O 3.05 1.50 0.43", "imaginary_wavenumber_cm⁻¹": 110}, "end": {"metals_about_the_emptied_site": "In3Zn"}, "end_over_the_start_eV": {"r²SCAN": 0.27, "HSE06": 0.46, "DD-PBE0": 0.52, "HISS": 0.68, "HSE06, relaxed": 0.44}, "barrier_eV": {"r²SCAN": 0.84, "HSE06": 1.12, "DD-PBE0": 1.2, "HISS": 1.46, "HSE06, relaxed": 1.08}, "barrier's_range_across_methods": {"eV": 0.62, "percent_of_their_mean": 54}, "repeats": [{"method": "Exact exchange with RPA correlation in our DFT code, on r²SCAN's orbitals, with a screening cutoff of 200 eV and at the same k-point and structures. The program warns of so coarse a mesh, but in one InGaZnO₄ cell a 2×2×2 one moved a level and two barriers by under 0.01 eV (about 1% of a barrier).", "barrier_eV": 1.19}], "zero-point_change_eV": -0.15, "other_saddles_that_slow_it": [{"over_r²SCAN's_highest_eV": {"r²SCAN": -0.13, "HSE06": -0.34, "DD-PBE0": -0.4, "HISS": -0.6}, "imaginary_wavenumber_cm⁻¹": 88, "zero-point_change_eV": -0.03, "prefactor_THz": {"100 °C": 45.0, "250 °C": 43.0, "400 °C": 42.0}}], "rates": {"100 °C": {"prefactor_THz": 19000.0, "log10_of_the_rate_per_second": {"r²SCAN": 4.1, "HSE06": 1.2, "DD-PBE0": 0.0, "HISS": -3.4, "HSE06, relaxed": 1.7}, "range_in_decades": 7.5}, "250 °C": {"prefactor_THz": 10000.0, "log10_of_the_rate_per_second": {"r²SCAN": 6.8, "HSE06": 5.2, "DD-PBE0": 4.4, "HISS": 1.9, "HSE06, relaxed": 5.5}, "range_in_decades": 4.9}, "400 °C": {"prefactor_THz": 7900.0, "log10_of_the_rate_per_second": {"r²SCAN": 8.3, "HSE06": 7.4, "DD-PBE0": 6.8, "HISS": 5.0, "HSE06, relaxed": 7.6}, "range_in_decades": 3.4}}, "notes": ["Its prefactor is unusually large, as the modes are much softer at the saddle. The harmonic rate may be too high.", "Its rates count the other saddle given too, while the barrier and the prefactor beside them are those of r²SCAN's highest alone. A height over it is from single points at both saddles, as the search left them, with spin tested only at a narrow gap. Relaxed HSE06 takes HSE06's."]}, {"hop": "the vacancy moves", "saddles_on_the_way": 5, "at_the_highest": "a rearrangement on the way", "film's_change": {"furthest_move": "Zn by 2.70 Å", "move_over_0.5_Å": "4 Zn, 12 O, 2 In and 1 Si", "bonds_broken": "7 In–O and 6 Zn–O", "bonds_made": "4 In–O and 7 Zn–O"}, "saddle": {"its_unstable_mode_moves_most": "O", "moving_O's_metals": "Zn at 1.88 Å (4 O), In at 1.99 Å (5 O)", "atoms_within_3.5_Å_of_the_moving_O_xyz": "O 0.00 0.00 0.00; Zn -1.45 0.37 -1.14; In -0.02 -1.47 1.35; O -1.42 -1.79 -1.68; O 0.86 1.95 2.02; O 1.89 -0.55 2.19; In 0.50 -1.61 -2.42; In -1.18 1.98 1.86; O -0.71 1.67 -2.45; O -2.73 0.50 1.82; O -1.72 -2.86 0.99; O -3.10 1.37 -0.87", "imaginary_wavenumber_cm⁻¹": 160}, "end": {"metals_about_the_emptied_site": "In3"}, "end_over_the_start_eV": {"r²SCAN": 0.57, "HSE06": 0.64, "DD-PBE0": 0.66, "HISS": 0.74, "HSE06, relaxed": 0.63}, "barrier_eV": {"r²SCAN": 1.01, "HSE06": 1.14, "DD-PBE0": 1.18, "HISS": 1.32, "HSE06, relaxed": 1.14}, "barrier's_range_across_methods": {"eV": 0.31, "percent_of_their_mean": 26}, "zero-point_change_eV": -0.06, "rates": {"100 °C": {"prefactor_THz": 220.0, "log10_of_the_rate_per_second": {"r²SCAN": 0.7, "HSE06": -1.1, "DD-PBE0": -1.6, "HISS": -3.5, "HSE06, relaxed": -1.0}, "range_in_decades": 4.1}, "250 °C": {"prefactor_THz": 180.0, "log10_of_the_rate_per_second": {"r²SCAN": 4.5, "HSE06": 3.3, "DD-PBE0": 2.9, "HISS": 1.6, "HSE06, relaxed": 3.3}, "range_in_decades": 3.0}, "400 °C": {"prefactor_THz": 170.0, "log10_of_the_rate_per_second": {"r²SCAN": 6.7, "HSE06": 5.7, "DD-PBE0": 5.4, "HISS": 4.4, "HSE06, relaxed": 5.7}, "range_in_decades": 2.3}}}, {"hop": "the vacancy moves", "saddles_on_the_way": 4, "film's_change": {"furthest_move": "Zn by 2.76 Å", "move_over_0.5_Å": "2 Zn, 6 O and 1 In", "bonds_broken": "3 In–O and 5 Zn–O", "bonds_made": "1 In–O and 5 Zn–O"}, "saddle": {"its_unstable_mode_moves_most": "O", "moving_O's_metals": "Zn at 1.85 Å (4 O), In at 2.06 Å (6 O), Zn at 2.41 Å (4 O)", "atoms_within_3.5_Å_of_the_moving_O_xyz": "O 0.00 0.00 0.00; Zn -1.38 0.54 1.11; In 1.83 0.63 0.69; Zn 0.01 1.65 -1.75; O 0.37 -0.13 -2.54; O 0.72 0.82 2.69; In 0.62 -2.25 -1.85; O 2.49 -1.43 1.27; In 0.81 -2.64 1.62; O 2.89 0.88 -1.11; O -1.22 2.70 1.44; O -3.18 0.81 0.27", "imaginary_wavenumber_cm⁻¹": 162}, "end": {"metals_about_the_emptied_site": "In3Zn"}, "end_over_the_start_eV": {"r²SCAN": 0.85, "HSE06": 0.81, "DD-PBE0": 0.78, "HISS": 0.65, "HSE06, relaxed": 0.79}, "barrier_eV": {"r²SCAN": 1.3, "HSE06": 1.42, "DD-PBE0": 1.47, "HISS": 1.59, "HSE06, relaxed": 1.42}, "barrier's_range_across_methods": {"eV": 0.28, "percent_of_their_mean": 20}, "zero-point_change_eV": -0.07, "rates": {"100 °C": {"prefactor_THz": 170.0, "log10_of_the_rate_per_second": {"r²SCAN": -3.4, "HSE06": -5.0, "DD-PBE0": -5.6, "HISS": -7.2, "HSE06, relaxed": -5.0}, "range_in_decades": 3.8}, "250 °C": {"prefactor_THz": 140.0, "log10_of_the_rate_per_second": {"r²SCAN": 1.6, "HSE06": 0.4, "DD-PBE0": 0.0, "HISS": -1.2, "HSE06, relaxed": 0.4}, "range_in_decades": 2.7}, "400 °C": {"prefactor_THz": 130.0, "log10_of_the_rate_per_second": {"r²SCAN": 4.3, "HSE06": 3.4, "DD-PBE0": 3.1, "HISS": 2.2, "HSE06, relaxed": 3.5}, "range_in_decades": 2.1}}}]}, {"charge": "0", "start": {"vacant_O_site_in_the_perfect_film": {"its_metals_(and_how_many_O_each_has)": "Si at 1.62 Å (4 O), In at 2.11 Å (5 O), In at 2.26 Å (6 O)", "Bader_charge_e": -1.51, "electron's_potential_energy_over_the_mean_at_O_eV": -0.13}, "trapped_electrons": {"of_the_highest_filled_level": "Si with 3 O has 23% (and gains 0.94 e), In with 4 O has 14% (and gains 0.43 e)", "closest_of_those_metals": "Si–In at 2.75 Å, against 3.41 in the perfect film"}}, "search": "12 relaxations at neighbouring places, 18 NEBs and 22 saddles", "ionising": "It can give electrons to the conduction band. In r²SCAN the lowest such way found has its top 0.78 eV over the start. That is only an upper bound, and has no rate, since the band lies well over its true edge at this k-point. That way is lower than any hop that was found at this charge, so in r²SCAN it would probably ionise first.", "hops": [{"hop": "the vacancy moves", "saddles_on_the_way": 1, "film's_change": {"furthest_move": "O by 2.66 Å", "move_over_0.5_Å": "2 O and 1 In", "bonds_broken": "1 In–O and 1 Zn–O", "bonds_made": "1 In–O and 1 Si–O"}, "saddle": {"its_unstable_mode_moves_most": "O", "moving_O's_metals": "In at 2.16 Å (6 O), In at 2.29 Å (4 O), In at 2.32 Å (5 O)", "atoms_within_3.5_Å_of_the_moving_O_xyz": "O 0.00 0.00 0.00; In 1.37 1.39 0.92; In -0.27 0.56 -2.21; In -2.01 -0.50 1.05; Si 0.95 -1.37 1.90; O -0.70 2.07 1.61; O 2.30 -0.55 1.58; O -1.98 -2.34 -0.09; Zn -1.66 2.66 -0.09; O 0.94 -2.92 1.46; O -3.06 1.36 0.59; O -1.98 1.96 -1.99", "imaginary_wavenumber_cm⁻¹": 324}, "end": {"trapped_electrons": {"of_the_highest_filled_level": "In with 3 O has 27% (and gains 0.76 e), In with 6 O has 16% (and gains 0.36 e)", "closest_of_those_metals": "In–In at 3.20 Å, against 4.04 in the perfect film"}, "metals_about_the_emptied_site": "In2Zn"}, "end_over_the_start_eV": {"r²SCAN": -1.32, "HSE06": -1.33, "DD-PBE0": -1.33, "HISS": -1.4, "HSE06, relaxed": -1.33}, "barrier_eV": {"r²SCAN": 1.45, "HSE06": 1.81, "DD-PBE0": 2.0, "HISS": 2.45, "HSE06, relaxed": 1.79}, "barrier's_range_across_methods": {"eV": 1.0, "percent_of_their_mean": 53}, "repeats": [{"method": "Exact exchange with RPA correlation in our DFT code, on r²SCAN's orbitals, with a screening cutoff of 200 eV and at the same k-point and structures. The program warns of so coarse a mesh, but in one InGaZnO₄ cell a 2×2×2 one moved a level and two barriers by under 0.01 eV (about 1% of a barrier).", "barrier_eV": 2.01}], "zero-point_change_eV": -0.1, "rates": {"100 °C": {"prefactor_THz": 860.0, "log10_of_the_rate_per_second": {"DD-PBE0": -12.1, "HISS": -18.2, "HSE06, relaxed": -9.3}, "range_in_decades": 8.9}, "250 °C": {"prefactor_THz": 580.0, "log10_of_the_rate_per_second": {"DD-PBE0": -4.5, "HISS": -8.9, "HSE06, relaxed": -2.5}, "range_in_decades": 6.4}, "400 °C": {"prefactor_THz": 490.0, "log10_of_the_rate_per_second": {"DD-PBE0": -0.3, "HISS": -3.7, "HSE06, relaxed": 1.3}, "range_in_decades": 4.9}}, "notes": ["At the saddle, in r²SCAN and HSE06, the highest filled level lies over the conduction edge or within 0.3 eV of it, so in a larger cell the band may take its electrons."]}], "notes": ["The search went on past any minimum in which its electrons stayed on the same two metals, or in the same lone pair of a Sn, Sb or Ge, and counted that as its own site."]}], "note_on_the_runs": "A run of rough relaxations has up to four, with the time of all and the steps of the longest.", "run_times": ["rough r²SCAN relaxations of a search, in our DFT code, 9 runs (144 atoms): 249 to 2,317 s each on 4 vCPUs (AMD EPYC, Intel Xeon).", "rough r²SCAN bands, with their saddles and descents, in our DFT code, 70 runs (144 atoms): 134 to 4,423 s each on 4 vCPUs (AMD EPYC, Intel Xeon).", "r²SCAN saddle search and single point, in our DFT code, 5 runs (144 atoms): 194 to 926 s each on 8 vCPUs (Intel Xeon).", "single points in HSE06, DD-PBE0, HISS, with the search for lower states, in our DFT code, 7 runs (144 atoms): 504 to 1,901 s each on 16 vCPUs (AMD EPYC, Intel Xeon).", "HSE06 saddle search and single point, in our DFT code, 4 runs (144 atoms): 453 to 1,103 s each on 16 vCPUs (AMD EPYC, Intel Xeon).", "r²SCAN relaxation and single point, in our DFT code, 4 runs (144 atoms): 281 to 529 s each on 8 vCPUs (Intel Xeon).", "HSE06 relaxation and single point, in our DFT code, 4 runs (144 atoms): 325 to 779 s each on 16 vCPUs (AMD EPYC, Intel Xeon).", "the whole cell's rough r²SCAN force constants, by finite differences, in our DFT code, 5 runs (144 atoms): 117 to 171 s each on one H100.", "the whole cell's rough r²SCAN force constants, by finite differences, in our DFT code, 3 runs (144 atoms): 1,722 to 2,097 s each on 16 vCPUs (AMD EPYC).", "single point with r²SCAN, then the RPA, in our DFT code, 4 runs (144 atoms): 68 to 72 s each on one H100.", "single points in HSE06, DD-PBE0, HISS, with the search for lower states, in our DFT code (144 atoms): 113 s on one H100.", "single points in r²SCAN, HSE06, DD-PBE0, HISS, with the search for lower states, in our DFT code, 3 runs (144 atoms): 35 to 75 s each on one H100."]}